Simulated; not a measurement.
{"material": "Pm-3m ScAl₃(111) on R-3m Ba₃P₂O₈(0001)", "family": "metals on semiconductors and insulators", "design": {"substrate": "Ba3P2O8", "film": "ScAl3", "fit": 1}, "method": "One abrupt interface between two stoichiometric slabs in vacuum, at 0 K, with the film strained to the substrate. Indices are on the axes of each space group's standard setting. Each crystal was relaxed beforehand in r²SCAN+rVV10 in VASP. The learned potential PET-MAD ranked its faces and endings, and with D3 chose the arrangement, and but for magnetic metals and some other magnets set the film's thinning and inner displacements and each slab's far face, which DFT holds as they are. r²SCAN+rVV10 in our DFT code (PAW, 480 eV, dipole correction) relaxed up to 6 Å on each side of the interface, and the same atoms of each slab alone, for up to three pairs of endings. The values are those of the pair with the highest work of separation less the cost of its two cuts, which is the potential's less what the bare slabs gain in DFT. Band edges are those of the unstrained bulk crystals in HSE06, plus any spin–orbit shift from r²SCAN in VASP, lined up by the atoms' potentials in each slab's middle, and followed to the interface along any field there.", "check_against_measurements": {"summary": "The barriers were compared with published measurements on 249 pairs, whatever face was measured and with a pair's two barriers related by its measured gap, and were 0.45 eV off for electrons and 0.53 for holes (root mean square), with the largest misses on wide gaps. Their differences between two substrates under one metal beat predicting none, though for electrons only narrowly without the gaps of over 5 eV, but those between two metals on one substrate didn't: they were 0.44 eV off against 0.38, though 70% of those measured at 0.2 eV or more had the right sign. The works were compared with those of 62 pairs, mostly from liquid drops on ceramics or glass and then raised by 28% (the median by which the solid metals' calculated surface energies exceed their liquids' measured surface tensions), and were 0.76 J/m² too high on average, most of all on nitrides, SiC and diamond, and their differences were worse than predicting none (1.04 against 0.54 J/m²). The dipole is unchecked. Where two metals' barriers were calculated to differ by 0.65 eV or more, the measured difference was typically a third of that, so a ranking of metals is the calculation's, and may not hold in real contacts. The 25 electron barriers that were calculated at 0.6 eV or less, with 1.5 eV or more for holes, were 0.5 eV too low on average. About a fifth of the library was added after this comparison: most of its magnets, ordered alloys and semimetals, every crystal of over 24 atoms, and those with Pr, Nd or a noble gas. Eleven electron barriers with those metals, seven of them Cr's, were then 0.77 eV off, or 0.43 without Cr on BN, which was 2.2 eV too low. Three more were stopped unfinished.", "properties": {"electron barrier": {"bar": "missed, with an error in a change of substrate of 0.63 eV, against a bar of 0.40 and 1.31 for predicting no change", "least_change_taken_as_resolved": "0.65 eV"}, "hole barrier": {"bar": "missed, with an error in a change of substrate of 0.80 eV, against a bar of 0.40 and 1.71 for predicting no change", "least_change_taken_as_resolved": "0.8 eV"}}, "failed": {"a barrier's change between two metals on one substrate": "an error of 0.44 eV, against a bar of 0.40 and 0.38 for predicting no change", "work of separation": "an error in a change of 1.04 J/m², against a bar of 0.45 and 0.54 for predicting no change"}}, "known_limit": "Against measurements of liquid metals on crystals with a gap, this method's works of separation did worse than predicting no change. They are those of ideal, clean faces, and can be many times the measured ones, above all on diamond, SiC and nitrides. Our DFT code often warns that a k-mesh, which is shifted off Γ, lacks the crystal's symmetry. For 107 bulk crystals with that warning, the HSE06 gaps were within 0.1 eV of VASP's. Its effect on the slabs is untested.", "warnings": ["Nothing tests how far the two crystals would react in time, or whether this interface could be grown. Other faces, endings or oxygen contents can give very different values."], "substrate": {"formula": "Ba3P2O8", "space_group": "R-3m", "lattice_lengths_A": [5.575, 5.575, 20.902], "face": "(0001)", "cells_in_the_ending": 1, "outer_planes_before_relaxing": "Ba, O₃ at 0.5 Å, P at 1.1 Å, BaO₂ at 2.6 Å", "on_the_relaxed_bare_face": "each element's outermost atom lies at a depth of 0.0 Å for Ba, 0.4 Å for O and 0.9 Å for P", "hse06_gap_eV": 7.06, "r2scan_rvv10_gap_without_spin_orbit_coupling_eV": 5.98, "spin_orbit_coupling_included": true, "bare_ionisation_energy_eV": 5.31, "bare_electron_affinity_eV": -1.75}, "film": {"formula": "ScAl3", "space_group": "Pm-3m", "lattice_lengths_A": [4.079, 4.079, 4.079], "face": "(111)", "cells_in_the_ending": 1, "outer_planes_before_relaxing": "ScAl₃, ScAl₃ at 2.4 Å", "on_the_relaxed_bare_face": "each element's outermost atom lies at a depth of 0.0 Å for Al and 0.2 Å for Sc", "note": "The lattice lengths are the unstrained crystal's, and the bare levels the strained film's.", "bare_work_function_eV": 4.43}, "fit": "1 cell of ScAl₃(111) on 1 of Ba₃P₂O₈(0001), with [1-10] along [1-210], in 26.9 Å² and 59 atoms; the film is strained by −3.4% and −3.4% in the plane and +1.5% along its normal", "values": {"electron_barrier_eV": 2.8, "hole_barrier_eV": 4.26, "work_of_separation_J_per_m2": 0.46, "shortest_distance_across_A": 2.2, "interface_dipole_eV": 3.38}, "standard_errors": {}, "definitions": {"electron_barrier_eV": "The substrate's conduction edge less the Fermi level.", "hole_barrier_eV": "The Fermi level less the substrate's valence edge.", "work_of_separation_J_per_m2": "The energy to part the interface into two relaxed slabs, with the film still strained.", "shortest_distance_across_A": "The shortest distance between an atom of the substrate and one of the film.", "interface_dipole_eV": "How far joining raises the film's levels against the substrate's, from where a common vacuum level puts them."}, "search": ["the learned potential PET-MAD, with D3's dispersion, relaxed 32 placings, and has a work of separation of 0.67 J/m² for this one", "Ba₃P₂O₈ ends, before relaxing and in one cell of its face, in Ba, O₃ at 0.5 Å, P at 1.1 Å, BaO₂ at 2.6 Å", "ScAl₃ ends, before relaxing and in one cell of its face, in ScAl₃, ScAl₃ at 2.4 Å"], "other_endings": [], "bonding": "shortest distance across 2.20 Å (Sc–O, the film's atom first); contacts within 1.17 times their covalent radii and 0.7 Å of both atoms' shortest: Sc–O 3.7 per nm² at 2.20 Å, Al–Ba 11.1 per nm² at 3.30–3.79 Å", "structure": {"cell_A": [[5.575, 0.0, 0.0], [-2.788, 4.828, 0.0], [0.0, 0.0, 44.8]], "symbols": "Ba O O O P O Ba O P O O O Ba Ba O O O P O Ba O P O O O Ba Ba O O O P O Ba O P O O O Ba Sc Al Al Al Sc Al Al Al Sc Al Al Al Sc Al Al Al Sc Al Al Al", "substrate_atoms": 39, "positions_from_the_learned_potential_A": [[-2.79, 4.83, 6.54], [4.04, 2.33, 6.98], [1.53, 2.34, 6.97], [2.78, 0.16, 6.97], [2.79, 1.61, 7.51], [2.78, 1.6, 9.05], [0.0, 3.22, 9.01], [2.79, 4.83, 9.07], [0.0, 0.0, 10.61], [1.53, 4.1, 11.13], [-1.53, 4.1, 11.13], [0.0, 1.45, 11.13], [2.79, 1.61, 11.67], [-0.0, 3.22, 13.39], [1.26, 0.73, 13.93], [4.32, 0.73, 13.93], [2.79, 3.37, 13.93], [-2.79, 4.83, 14.46], [0.0, 0.0, 16.0], [2.79, 1.61, 16.01], [-0.0, 3.22, 16.03], [-0.0, 3.22, 17.56], [-1.26, 2.49, 18.09], [1.26, 2.49, 18.09], [0.0, 4.67, 18.09], [0.0, 0.0, 18.64], [2.79, 1.61, 20.36], [1.27, 3.95, 21.02], [-1.26, 3.96, 20.87], [0.01, 1.76, 20.88], [-0.02, 3.21, 21.44], [-0.15, 3.14, 22.96], [0.11, 0.06, 23.05], [2.39, 1.39, 23.54], [2.97, 1.72, 24.93], [2.01, 1.16, 26.05], [4.33, 1.03, 25.12], [3.06, 3.23, 25.13], [0.19, 3.32, 25.55], [2.14, 4.46, 38.14], [3.55, 2.05, 38.26], [0.74, 2.05, 38.26], [-0.64, 4.44, 38.26], [2.15, 1.24, 35.75], [0.75, 3.65, 35.81], [-2.03, 3.65, 35.81], [-0.64, 1.24, 35.81], [-0.64, 2.84, 33.41], [0.75, 0.43, 33.41], [3.54, 0.43, 33.41], [2.15, 2.85, 33.41], [2.15, 4.46, 31.14], [3.54, 2.04, 30.93], [0.76, 2.03, 30.96], [-0.64, 4.47, 30.96], [2.14, 1.23, 28.19], [0.79, 3.67, 28.77], [-2.02, 3.65, 28.65], [-0.63, 1.24, 28.65]], "relaxed_positions_A": [[-2.79, 4.83, 6.54], [4.04, 2.33, 6.98], [1.53, 2.34, 6.97], [2.78, 0.16, 6.97], [2.79, 1.61, 7.51], [2.78, 1.6, 9.05], [0.0, 3.22, 9.01], [2.79, 4.83, 9.07], [0.0, 0.0, 10.61], [1.53, 4.1, 11.13], [-1.53, 4.1, 11.13], [0.0, 1.45, 11.13], [2.79, 1.61, 11.67], [0.0, 3.22, 13.39], [1.26, 0.73, 13.93], [4.32, 0.73, 13.93], [2.79, 3.37, 13.93], [-2.79, 4.83, 14.46], [0.0, 0.0, 16.0], [2.79, 1.61, 16.01], [0.0, 3.22, 16.03], [0.0, 3.22, 17.56], [-1.26, 2.49, 18.09], [1.26, 2.49, 18.09], [0.0, 4.67, 18.09], [0.0, 0.0, 18.64], [2.79, 1.61, 20.36], [1.28, 3.95, 20.95], [-1.25, 3.96, 20.81], [0.01, 1.77, 20.82], [-0.01, 3.21, 21.39], [-0.14, 3.15, 22.9], [0.12, 0.06, 23.01], [2.44, 1.42, 23.28], [2.93, 1.69, 24.71], [1.93, 1.11, 25.79], [4.28, 1.0, 24.96], [3.01, 3.2, 24.97], [0.13, 3.28, 25.54], [2.14, 4.49, 38.18], [3.55, 2.08, 38.3], [0.74, 2.08, 38.3], [-0.64, 4.47, 38.3], [2.15, 1.27, 35.79], [0.75, 3.68, 35.85], [-2.03, 3.68, 35.85], [-0.64, 1.28, 35.86], [-0.64, 2.88, 33.45], [0.75, 0.46, 33.46], [3.54, 0.46, 33.45], [2.15, 2.88, 33.46], [2.17, 4.48, 31.19], [3.56, 2.07, 30.94], [0.77, 2.06, 30.98], [-0.63, 4.49, 30.97], [2.14, 1.24, 27.97], [0.79, 3.67, 28.75], [-2.04, 3.67, 28.62], [-0.62, 1.25, 28.63]], "largest_force_eV_per_A": 0.063}, "run_times": ["structure search with the learned potential PET-MAD and D3 (59 atoms): 182 s on 16 vCPUs (AMD EPYC).", "r²SCAN+rVV10 potentials and edges of a bulk crystal in our DFT code (13 atoms): 5 s on 16 vCPUs (AMD EPYC).", "HSE06 band edges of a bulk crystal in our DFT code (13 atoms): 21 s on 16 vCPUs (Intel Xeon).", "r²SCAN+rVV10 relaxation of a slab in our DFT code (59 atoms): 275 s on 16 vCPUs (AMD EPYC).", "r²SCAN+rVV10 single point of a slab in our DFT code, 3 runs (20 to 59 atoms): 14 to 82 s each on 16 vCPUs (AMD EPYC).", "r²SCAN+rVV10 relaxation of a slab in our DFT code, 2 runs (20 to 39 atoms): 38 to 52 s each on 16 vCPUs (AMD EPYC)."]}